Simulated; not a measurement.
{"series": "Adsorption of Hacac on hydroxylated Al₂O₃, beyond DFT", "what_changes": "its form and face", "about": "These values are gathered from the members' own records, and the series may have further members that aren't given here. A pair of members is compared in the methods that have both. The methods disagree on it if two put it in opposite orders, each by more than any stated margin, and it's otherwise too close to tell if one is within that margin. Signs are counted likewise. A percentage is null where the mean size is within the margin. Agreement between methods doesn't show that they're right.", "quantities": [{"quantity": "adsorption energy, in eV", "methods_and_checks": ["Plane-wave PAW DFT, with one adsorbate in a periodic slab's cell. A learned potential proposed the poses, r²SCAN+rVV10 relaxed the best, and the other functionals took its lowest structure, which they relaxed again on metals and left as it was elsewhere, so another form may be lower in them. Each value is for the lowest structure found in which the adsorbate stays whole, counted from the clean slab and the free adsorbate, and is negative for binding. A member that reacted in every start, or in effect in its lowest structure, is missing. Reactions weren't searched for and no barrier was calculated, so a member with no remark on a lower product may be only metastable too. Members can also differ in their cell, as each one's coverage shows, and unlike surfaces in their slab's thickness and in how fully they're ended. The methods beyond DFT are single points on r²SCAN+rVV10's structures. The RPA takes the whole slab and PBEsol's orbitals, and rSE adds renormalised single excitations. A CCSD(T)-corrected value is RPA+rSE's on the slab, or failing that r²SCAN+rVV10's, plus CCSD(T)'s difference from it on a capped cluster."], "members": [{"member": "hydroxylated α-Al₂O₃(0001), with 15.3 bridging OH per nm²", "note": "0.7 per nm²; hydrogen-bonded; in r²SCAN+rVV10 its class is unchecked against measurements; in RPA+rSE its class is unchecked against measurements", "RPA+rSE": -0.77, "RPA": -0.57, "r²SCAN+rVV10": -0.84, "rev-vdW-DF2": -0.74, "RPBE-D3": -0.82, "HSE06-D3": -0.87, "ωB97M-V": -0.88}, {"member": "amorphous Al₂O₃ with 7.2 OH per nm²", "note": "0.9 per nm²; O bonded to the surface's Al at 1.96 Å, hydrogen-bonded; counted from a metastable form of the clean slab; in r²SCAN+rVV10 its class is unchecked against measurements; in RPA+rSE its class is unchecked against measurements", "RPA+rSE": -1.39, "RPA": -1.11, "r²SCAN+rVV10": -1.44, "rev-vdW-DF2": -1.27, "RPBE-D3": -1.24, "HSE06-D3": -1.4, "ωB97M-V": -1.51}], "agreement": {"margin": 0.05, "all methods": {"on_each_member's_sign": {"agree": 2, "disagree": 0}, "on_each_pair's_order": {"agree": 1, "disagree": 0}}, "RPA against RPA+rSE": {"on_each_member's_sign": {"agree": 2, "disagree": 0}, "on_each_pair's_order": {"agree": 1, "disagree": 0}, "mean_difference": 0.24, "mean_absolute_difference_as_percent_of_the_mean_size": 22.2, "mean_absolute_difference_in_changes_between_members_as_percent_of_their_mean_size": 12.9}, "r²SCAN+rVV10 against RPA+rSE": {"on_each_member's_sign": {"agree": 2, "disagree": 0}, "on_each_pair's_order": {"agree": 1, "disagree": 0}, "mean_difference": -0.06, "mean_absolute_difference_as_percent_of_the_mean_size": 5.6, "mean_absolute_difference_in_changes_between_members_as_percent_of_their_mean_size": 3.2}, "rev-vdW-DF2 against RPA+rSE": {"on_each_member's_sign": {"agree": 2, "disagree": 0}, "on_each_pair's_order": {"agree": 1, "disagree": 0}, "mean_difference": 0.075, "mean_absolute_difference_as_percent_of_the_mean_size": 6.9, "mean_absolute_difference_in_changes_between_members_as_percent_of_their_mean_size": 14.5}, "RPBE-D3 against RPA+rSE": {"on_each_member's_sign": {"agree": 2, "disagree": 0}, "on_each_pair's_order": {"agree": 1, "disagree": 0}, "mean_difference": 0.05, "mean_absolute_difference_as_percent_of_the_mean_size": 9.3, "mean_absolute_difference_in_changes_between_members_as_percent_of_their_mean_size": 32.3}, "HSE06-D3 against RPA+rSE": {"on_each_member's_sign": {"agree": 2, "disagree": 0}, "on_each_pair's_order": {"agree": 1, "disagree": 0}, "mean_difference": -0.055, "mean_absolute_difference_as_percent_of_the_mean_size": 5.1, "mean_absolute_difference_in_changes_between_members_as_percent_of_their_mean_size": 14.5}, "ωB97M-V against RPA+rSE": {"on_each_member's_sign": {"agree": 2, "disagree": 0}, "on_each_pair's_order": {"agree": 1, "disagree": 0}, "mean_difference": -0.115, "mean_absolute_difference_as_percent_of_the_mean_size": 10.6, "mean_absolute_difference_in_changes_between_members_as_percent_of_their_mean_size": 1.6}}}]}